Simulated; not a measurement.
{"material": "P-3m1 Ag₂F(10-10) on I-42m Zr₃GeO₈(101)", "family": "metals on semiconductors and insulators", "design": {"substrate": "Zr3GeO8", "film": "Ag2F", "fit": 1}, "method": "One abrupt interface between two stoichiometric slabs in vacuum, at 0 K, with the film strained to the substrate. Indices are on the axes of each space group's standard setting. Each crystal was relaxed beforehand in r²SCAN+rVV10 in VASP. The learned potential PET-MAD ranked its faces and endings, and with D3 chose the arrangement, and but for magnetic metals and some other magnets set the film's thinning and inner displacements and each slab's far face, which DFT holds as they are. r²SCAN+rVV10 in our DFT code (PAW, 480 eV, dipole correction) relaxed up to 6 Å on each side of the interface, and the same atoms of each slab alone, for up to three pairs of endings. The values are those of the pair with the highest work of separation less the cost of its two cuts, which is the potential's less what the bare slabs gain in DFT. Band edges are those of the unstrained bulk crystals in HSE06, plus any spin–orbit shift from r²SCAN in VASP, lined up by the atoms' potentials in each slab's middle, and followed to the interface along any field there.", "check_against_measurements": {"summary": "The barriers were compared with published measurements on 249 pairs, whatever face was measured and with a pair's two barriers related by its measured gap, and were 0.45 eV off for electrons and 0.53 for holes (root mean square), with the largest misses on wide gaps. Their differences between two substrates under one metal beat predicting none, though for electrons only narrowly without the gaps of over 5 eV, but those between two metals on one substrate didn't: they were 0.44 eV off against 0.38, though 70% of those measured at 0.2 eV or more had the right sign. The works were compared with those of 62 pairs, mostly from liquid drops on ceramics or glass and then raised by 28% (the median by which the solid metals' calculated surface energies exceed their liquids' measured surface tensions), and were 0.76 J/m² too high on average, most of all on nitrides, SiC and diamond, and their differences were worse than predicting none (1.04 against 0.54 J/m²). The dipole is unchecked. Where two metals' barriers were calculated to differ by 0.65 eV or more, the measured difference was typically a third of that, so a ranking of metals is the calculation's, and may not hold in real contacts. The 25 electron barriers that were calculated at 0.6 eV or less, with 1.5 eV or more for holes, were 0.5 eV too low on average. About a fifth of the library was added after this comparison: most of its magnets, ordered alloys and semimetals, every crystal of over 24 atoms, and those with Pr, Nd or a noble gas. Eleven electron barriers with those metals, seven of them Cr's, were then 0.77 eV off, or 0.43 without Cr on BN, which was 2.2 eV too low. Three more were stopped unfinished.", "properties": {"electron barrier": {"bar": "missed, with an error in a change of substrate of 0.63 eV, against a bar of 0.40 and 1.31 for predicting no change", "least_change_taken_as_resolved": "0.65 eV"}, "hole barrier": {"bar": "missed, with an error in a change of substrate of 0.80 eV, against a bar of 0.40 and 1.71 for predicting no change", "least_change_taken_as_resolved": "0.8 eV"}}, "failed": {"a barrier's change between two metals on one substrate": "an error of 0.44 eV, against a bar of 0.40 and 0.38 for predicting no change", "work of separation": "an error in a change of 1.04 J/m², against a bar of 0.45 and 0.54 for predicting no change"}}, "known_limit": "Against measurements of liquid metals on crystals with a gap, this method's works of separation did worse than predicting no change. They are those of ideal, clean faces, and can be many times the measured ones, above all on diamond, SiC and nitrides. Our DFT code often warns that a k-mesh, which is shifted off Γ, lacks the crystal's symmetry. For 107 bulk crystals with that warning, the HSE06 gaps were within 0.1 eV of VASP's. Its effect on the slabs is untested.", "warnings": ["Nothing tests how far the two crystals would react in time, or whether this interface could be grown. Other faces, endings or oxygen contents can give very different values."], "caution": "Some of these results are doubtful; see the notes after them.", "substrate": {"formula": "Zr3GeO8", "space_group": "I-42m", "lattice_lengths_A": [5.009, 5.009, 10.454], "face": "(101)", "cells_in_the_ending": 1, "outer_planes_before_relaxing": "ZrO, O₂ at 0.8 Å, Ge at 1.4 Å, O₂ at 2.0 Å", "on_the_relaxed_bare_face": "each element's outermost atom lies at a depth of 0.0 Å for O, 0.6 Å for Zr and 1.2 Å for Ge", "hse06_gap_eV": 5.72, "r2scan_rvv10_gap_without_spin_orbit_coupling_eV": 4.58, "spin_orbit_coupling_included": true, "bare_ionisation_energy_eV": 7.28, "bare_electron_affinity_eV": 1.57}, "film": {"formula": "Ag2F", "space_group": "P-3m1", "lattice_lengths_A": [2.97, 2.97, 5.714], "face": "(10-10)", "cells_in_the_ending": 1, "outer_planes_before_relaxing": "Ag, F at 0.9 Å, Ag at 1.7 Å, Ag at 2.6 Å", "on_the_relaxed_bare_face": "each element's outermost atom lies at a depth of 0.0 Å for F and 0.2 Å for Ag", "note": "The lattice lengths are the unstrained crystal's, and the bare levels the strained film's.", "bare_work_function_eV": 5.01}, "fit": "5 cells of Ag₂F(10-10) on 3 of Zr₃GeO₈(101), with [1-213] along [11-1], in 87.1 Å² and 219 atoms; the film is strained by +4.7% and −1.9% in the plane and −1.2% along its normal", "values": {"electron_barrier_eV": 2.98, "hole_barrier_eV": 2.74, "work_of_separation_J_per_m2": 1.69, "shortest_distance_across_A": 2.05, "interface_dipole_eV": 0.46}, "standard_errors": {}, "definitions": {"electron_barrier_eV": "The substrate's conduction edge less the Fermi level.", "hole_barrier_eV": "The Fermi level less the substrate's valence edge.", "work_of_separation_J_per_m2": "The energy to part the interface into two relaxed slabs, with the film still strained.", "shortest_distance_across_A": "The shortest distance between an atom of the substrate and one of the film.", "interface_dipole_eV": "How far joining raises the film's levels against the substrate's, from where a common vacuum level puts them."}, "search": ["the learned potential PET-MAD, with D3's dispersion, relaxed 48 placings of 3 pairs of endings, and has a work of separation of 1.65 J/m² for this one", "Zr₃GeO₈ ends, before relaxing and in one cell of its face, in ZrO, O₂ at 0.8 Å, Ge at 1.4 Å, O₂ at 2.0 Å", "Ag₂F ends, before relaxing and in one cell of its face, in Ag, F at 0.9 Å, Ag at 1.7 Å, Ag at 2.6 Å"], "other_endings": ["in the same DFT with Zr₃GeO₈ ending in ZrO, O at 0.3 Å, ZrO at 1.2 Å, O₂ at 1.8 Å, which ranks 0.20 J/m² behind: electron barrier 2.91 eV, hole barrier 2.80 eV, dipole +0.37 eV and work of separation 1.50 J/m², with a bare ionisation energy of 7.44 eV for Zr₃GeO₈ and F–Zr nearest across (its joined cell's furthest atom, of F, moved 2.50 Å; less sure, for a rearranged joined cell and the start of a reaction or of mixing)", "in the same DFT with Zr₃GeO₈ ending in O, ZrO at 0.6 Å, ZrO at 1.5 Å, O at 1.8 Å (the cut goes through a plane of O₂, and leaves it partly filled, with O), which ranks 0.56 J/m² behind: electron barrier 2.60 eV, hole barrier 3.12 eV, dipole +0.72 eV and work of separation 1.30 J/m², with a bare ionisation energy of 7.40 eV for Zr₃GeO₈ and F–Zr nearest across (its joined cell's furthest atom, of F, moved 2.33 Å; less sure, for a rearranged joined cell and the start of a reaction or of mixing)"], "bonding": "shortest distance across 2.05 Å (F–Zr, the film's atom first); contacts within 1.17 times their covalent radii and 0.7 Å of both atoms' shortest: F–Zr 4.6 per nm² at 2.05–2.11 Å, Ag–O 9.2 per nm² at 2.25–2.44 Å, Ag–Zr 2.3 per nm² at 2.96–3.31 Å", "structure": {"cell_A": [[-2.504, 5.796, 0.0], [-12.522, -5.796, 0.0], [0.0, 0.0, 44.8]], "symbols": "O Zr O O Zr O O Ge O O Zr O O Zr O O Zr O O Ge O O Zr O O Zr O O Zr O O Ge O O Zr O O Zr O O Zr O O Ge O O Zr O O Zr O O Zr O O Ge O O Zr O O Zr O O Zr O O Ge O O Zr O O Zr O O Zr O O Ge O O Zr O O Zr O O Zr O O Ge O O Zr O O Zr O O Zr O O Ge O O Zr O O Zr O O Zr O O Ge O O Zr O O Zr O O Zr O O Ge O O Zr O O Zr O O Zr O O Ge O O Zr O Ag F Ag Ag F Ag Ag F Ag Ag F Ag Ag F Ag Ag F Ag Ag F Ag Ag F Ag Ag F Ag Ag F Ag Ag F Ag Ag F Ag Ag F Ag Ag F Ag Ag F Ag Ag F Ag Ag F Ag Ag F Ag Ag F Ag Ag F Ag Ag F Ag Ag F Ag Ag F Ag Ag F Ag Ag F Ag", "substrate_atoms": 144, "positions_from_the_learned_potential_A": [[-8.55, 1.52, 7.13], [-4.72, 3.01, 7.79], [-4.06, 4.84, 7.46], [-3.82, -1.39, 8.47], [-7.56, 0.46, 8.5], [-5.94, 1.76, 8.96], [-8.58, 2.84, 9.42], [-4.91, -1.66, 9.82], [-1.03, -0.43, 10.38], [-8.49, 0.38, 10.39], [-5.02, 1.65, 10.9], [-6.4, 3.61, 11.15], [-4.05, 3.16, 11.93], [-2.49, -0.69, 12.05], [-6.53, 1.23, 12.21], [-8.95, 0.77, 12.93], [-7.51, 2.74, 13.17], [-5.99, 4.03, 13.65], [-3.57, 4.87, 13.74], [-5.01, 0.39, 14.3], [-6.08, 1.69, 14.86], [-8.5, 2.54, 14.95], [-5.01, 3.82, 15.43], [-8.95, 0.0, 15.67], [-1.52, -0.46, 16.39], [-7.51, 1.47, 16.56], [-6.53, 3.39, 16.73], [-3.94, 2.93, 17.45], [-5.01, -0.89, 17.69], [-8.5, 0.39, 18.17], [-6.08, 1.24, 18.26], [-5.01, 2.55, 18.82], [-6.06, 3.86, 19.4], [-3.48, 4.74, 19.5], [-7.51, 0.21, 19.92], [-8.92, 2.16, 20.17], [-6.51, 1.69, 20.95], [-4.99, -2.17, 21.11], [-4.01, -0.24, 21.28], [-3.9, 5.09, 22.03], [-5.05, 1.22, 22.3], [-8.52, 2.49, 22.66], [-6.16, 3.46, 22.89], [-2.45, -1.13, 23.4], [-8.41, 0.19, 23.97], [-5.95, 1.2, 24.12], [-7.67, 2.18, 24.49], [-3.89, 4.06, 24.68], [-3.54, 1.52, 7.13], [-12.23, -2.79, 7.79], [-11.57, -0.95, 7.46], [-13.84, -1.39, 8.47], [-2.55, 0.46, 8.5], [-0.93, 1.76, 8.96], [-3.57, 2.84, 9.42], [-2.4, 4.14, 9.82], [-11.04, -0.43, 10.38], [-3.48, 0.38, 10.39], [-12.53, -4.15, 10.9], [-13.91, -2.19, 11.15], [-11.56, -2.63, 11.93], [-12.51, -0.69, 12.05], [-1.52, 1.23, 12.21], [-3.94, 0.77, 12.93], [-2.5, 2.74, 13.17], [-13.51, -1.77, 13.65], [-11.09, -0.92, 13.74], [-12.52, -5.41, 14.3], [-1.07, 1.69, 14.86], [-3.49, 2.54, 14.95], [-12.52, -1.97, 15.43], [-3.94, 0.0, 15.67], [-11.54, -0.46, 16.39], [-2.5, 1.47, 16.56], [-1.52, 3.39, 16.73], [-11.45, -2.86, 17.45], [-2.5, 4.91, 17.69], [-3.49, 0.39, 18.17], [-1.07, 1.24, 18.26], [-12.52, -3.25, 18.82], [-13.58, -1.94, 19.4], [-10.99, -1.07, 19.49], [-2.54, 0.21, 19.95], [-3.9, 2.16, 20.14], [-1.5, 1.72, 20.94], [-2.51, 3.64, 21.07], [-14.01, -0.26, 21.29], [-11.4, -0.74, 22.04], [-12.59, -4.62, 22.23], [-3.5, 2.51, 22.62], [-13.68, -2.31, 22.93], [-12.42, -1.14, 23.43], [-3.37, 0.28, 23.98], [-0.86, 1.21, 24.09], [-2.52, 2.33, 24.39], [-11.25, -1.82, 24.57], [-11.06, -4.27, 7.13], [-7.22, -2.79, 7.79], [-6.57, -0.95, 7.46], [-8.83, -1.39, 8.47], [-12.57, 0.46, 8.5], [-10.95, 1.76, 8.96], [-11.09, -2.95, 9.42], [-9.92, -1.66, 9.82], [-6.04, -0.43, 10.38], [-13.5, 0.38, 10.39], [-10.03, 1.65, 10.9], [-8.9, -2.19, 11.15], [-6.55, -2.63, 11.93], [-7.5, -0.69, 12.05], [-11.54, 1.23, 12.21], [-11.45, -5.03, 12.93], [-10.02, -3.05, 13.17], [-8.5, -1.77, 13.65], [-6.08, -0.92, 13.74], [-10.02, 0.39, 14.3], [-11.09, 1.69, 14.86], [-11.0, -3.26, 14.95], [-7.51, -1.97, 15.43], [-13.96, 0.0, 15.67], [-6.53, -0.46, 16.39], [-10.02, -4.33, 16.56], [-9.03, -2.4, 16.73], [-6.44, -2.86, 17.45], [-10.02, -0.89, 17.69], [-13.51, 0.39, 18.17], [-11.09, 1.24, 18.26], [-7.51, -3.25, 18.82], [-8.58, -1.94, 19.37], [-5.98, -1.07, 19.51], [-12.54, 0.21, 19.94], [-11.41, -3.65, 20.12], [-8.99, -4.1, 20.93], [-10.01, -2.18, 21.04], [-8.97, -0.29, 21.26], [-6.37, -0.74, 22.1], [-9.99, 1.17, 22.22], [-11.02, -3.37, 22.53], [-8.72, -2.34, 22.89], [-7.46, -1.19, 23.42], [-13.31, 0.27, 24.04], [-10.81, 1.22, 24.07], [-9.98, -3.6, 24.19], [-6.58, -1.88, 24.79], [-12.62, -0.63, 37.49], [-12.27, -2.89, 37.67], [-12.14, -4.87, 36.51], [-12.1, 0.89, 35.24], [-11.59, -1.39, 34.75], [-0.91, -0.02, 33.7], [-13.21, -0.23, 32.84], [-12.84, -2.45, 31.99], [-12.51, -4.66, 31.24], [-12.18, 0.92, 30.38], [-11.91, -1.27, 29.49], [-1.0, 0.23, 28.6], [-13.39, -0.24, 27.96], [-11.41, 0.06, 26.94], [-12.48, -5.52, 25.9], [-2.1, 2.85, 37.49], [-1.75, 0.59, 37.67], [-4.12, 4.41, 36.51], [-14.11, -1.43, 35.24], [-1.08, 2.09, 34.75], [-5.42, 3.46, 33.7], [-2.69, 3.25, 32.84], [-2.32, 1.02, 31.99], [-4.51, 4.62, 31.15], [-14.34, -1.35, 30.37], [-1.49, 2.37, 29.26], [-5.72, 3.48, 28.72], [-3.02, 3.48, 27.84], [-13.93, -2.29, 25.77], [-2.45, -0.85, 26.51], [-4.1, 0.53, 37.49], [-3.75, -1.73, 37.67], [-6.13, 2.09, 36.51], [-3.59, 2.04, 35.24], [-3.08, -0.23, 34.75], [-7.42, 1.14, 33.7], [-4.69, 0.93, 32.84], [-4.32, -1.29, 31.99], [-6.55, 2.22, 31.12], [-3.82, 2.11, 30.33], [-3.28, -0.01, 29.41], [-7.64, 1.04, 28.44], [-4.96, 1.0, 27.95], [-3.21, 1.67, 26.28], [-5.11, -0.24, 25.6], [-6.1, -1.79, 37.49], [-8.26, 1.75, 37.67], [-8.13, -0.23, 36.51], [-5.59, -0.27, 35.24], [-7.59, 3.25, 34.75], [-9.42, -1.18, 33.7], [-6.7, -1.39, 32.84], [-8.83, 2.18, 31.99], [-8.5, -0.04, 31.08], [-5.85, -0.3, 30.23], [-5.53, -2.36, 29.05], [-9.65, -1.14, 28.55], [-7.08, -1.45, 27.22], [-6.59, 3.32, 25.87], [-9.46, -0.78, 25.84], [-10.61, 1.69, 37.49], [-10.26, -0.57, 37.67], [-10.13, -2.55, 36.51], [-7.6, -2.59, 35.24], [-9.59, 0.93, 34.75], [-11.43, -3.49, 33.7], [-8.7, -3.7, 32.84], [-10.84, -0.14, 31.99], [-10.4, -2.32, 31.18], [-7.76, -2.54, 30.11], [-9.95, 1.13, 29.25], [-11.53, -3.56, 28.95], [-9.08, -3.53, 27.35], [-8.55, 1.62, 26.29], [-11.71, -2.75, 26.51]], "relaxed_positions_A": [[-8.55, 1.52, 7.13], [-4.72, 3.01, 7.79], [-4.06, 4.84, 7.46], [-3.82, -1.39, 8.47], [-7.56, 0.46, 8.5], [-5.94, 1.76, 8.96], [-8.58, 2.84, 9.42], [-4.91, -1.66, 9.82], [-1.03, -0.43, 10.38], [-8.49, 0.38, 10.39], [-5.02, 1.65, 10.9], [-6.4, 3.61, 11.15], [-4.05, 3.16, 11.93], [-2.49, -0.69, 12.05], [-6.53, 1.23, 12.21], [-8.95, 0.77, 12.93], [-7.51, 2.74, 13.17], [-5.99, 4.03, 13.65], [-3.57, 4.87, 13.74], [-5.01, 0.39, 14.3], [-6.08, 1.69, 14.86], [-8.5, 2.54, 14.95], [-5.01, 3.82, 15.43], [-8.95, 0.0, 15.67], [-1.52, -0.46, 16.39], [-7.51, 1.47, 16.56], [-6.53, 3.39, 16.73], [-3.94, 2.93, 17.45], [-5.01, -0.89, 17.69], [-8.5, 0.39, 18.17], [-6.08, 1.24, 18.26], [-5.01, 2.55, 18.82], [-6.07, 3.85, 19.4], [-3.48, 4.74, 19.49], [-7.51, 0.2, 19.93], [-8.93, 2.15, 20.16], [-6.5, 1.67, 20.92], [-4.99, -2.18, 21.12], [-4.02, -0.23, 21.28], [-3.9, 5.09, 22.01], [-5.09, 1.23, 22.31], [-8.49, 2.45, 22.65], [-6.1, 3.43, 22.8], [-2.45, -1.15, 23.38], [-8.43, 0.14, 23.98], [-5.99, 1.18, 24.09], [-7.73, 2.14, 24.54], [-3.9, 4.01, 24.65], [-3.54, 1.52, 7.13], [-12.23, -2.79, 7.79], [-11.57, -0.95, 7.46], [-13.84, -1.39, 8.47], [-2.55, 0.46, 8.5], [-0.93, 1.76, 8.96], [-3.57, 2.84, 9.42], [-2.4, 4.14, 9.82], [-11.04, -0.43, 10.38], [-3.48, 0.38, 10.39], [-12.53, -4.15, 10.9], [-13.91, -2.19, 11.15], [-11.56, -2.63, 11.93], [-12.51, -0.69, 12.05], [-1.52, 1.23, 12.21], [-3.94, 0.77, 12.93], [-2.5, 2.74, 13.17], [-13.51, -1.77, 13.65], [-11.09, -0.92, 13.74], [-12.52, -5.41, 14.3], [-1.07, 1.69, 14.86], [-3.49, 2.54, 14.95], [-12.52, -1.97, 15.43], [-3.94, 0.0, 15.67], [-11.54, -0.46, 16.39], [-2.5, 1.47, 16.56], [-1.52, 3.39, 16.73], [-11.45, -2.86, 17.45], [-2.5, 4.91, 17.69], [-3.49, 0.39, 18.17], [-1.07, 1.24, 18.26], [-12.52, -3.25, 18.82], [-13.58, -1.94, 19.38], [-11.0, -1.07, 19.5], [-2.55, 0.21, 19.96], [-3.88, 2.17, 20.12], [-1.49, 1.72, 20.91], [-2.5, 3.63, 21.07], [-13.99, -0.27, 21.29], [-11.36, -0.79, 22.1], [-12.59, -4.61, 22.21], [-3.49, 2.46, 22.6], [-13.66, -2.34, 22.92], [-12.39, -1.22, 23.49], [-3.39, 0.22, 24.03], [-0.87, 1.16, 24.05], [-2.54, 2.28, 24.36], [-11.3, -1.94, 24.7], [-11.06, -4.27, 7.13], [-7.22, -2.79, 7.79], [-6.57, -0.95, 7.46], [-8.83, -1.39, 8.47], [-12.57, 0.46, 8.5], [-10.95, 1.76, 8.96], [-11.09, -2.95, 9.42], [-9.92, -1.66, 9.82], [-6.04, -0.43, 10.38], [-13.5, 0.38, 10.39], [-10.03, 1.65, 10.9], [-8.9, -2.19, 11.15], [-6.55, -2.63, 11.93], [-7.5, -0.69, 12.05], [-11.54, 1.23, 12.21], [-11.45, -5.03, 12.93], [-10.02, -3.05, 13.17], [-8.5, -1.77, 13.65], [-6.08, -0.92, 13.74], [-10.02, 0.39, 14.3], [-11.09, 1.69, 14.86], [-11.0, -3.26, 14.95], [-7.51, -1.97, 15.43], [-13.96, 0.0, 15.67], [-6.53, -0.46, 16.39], [-10.02, -4.33, 16.56], [-9.03, -2.4, 16.73], [-6.44, -2.86, 17.45], [-10.02, -0.89, 17.69], [-13.51, 0.39, 18.17], [-11.09, 1.24, 18.26], [-7.51, -3.25, 18.82], [-8.59, -1.96, 19.36], [-5.99, -1.09, 19.49], [-12.54, 0.2, 19.94], [-11.41, -3.65, 20.13], [-8.99, -4.13, 20.94], [-10.0, -2.2, 21.06], [-8.96, -0.31, 21.25], [-6.38, -0.77, 22.08], [-9.98, 1.15, 22.23], [-10.99, -3.41, 22.57], [-8.7, -2.37, 22.88], [-7.45, -1.21, 23.43], [-13.26, 0.22, 24.09], [-10.76, 1.2, 24.08], [-9.94, -3.66, 24.22], [-6.53, -1.9, 24.76], [-12.59, -0.34, 37.46], [-12.24, -2.6, 37.64], [-12.11, -4.58, 36.47], [-12.07, 1.17, 35.21], [-11.56, -1.1, 34.72], [-0.88, 0.27, 33.67], [-13.18, 0.06, 32.81], [-12.81, -2.17, 31.96], [-12.47, -4.38, 31.19], [-12.18, 1.23, 30.33], [-12.02, -0.94, 29.4], [-0.97, 0.52, 28.43], [-13.35, 0.21, 27.79], [-11.25, 0.34, 26.96], [-12.56, -5.91, 25.75], [-2.07, 3.14, 37.46], [-1.72, 0.88, 37.64], [-4.09, 4.69, 36.47], [-14.08, -1.15, 35.21], [-1.05, 2.37, 34.72], [-5.39, 3.75, 33.67], [-2.66, 3.54, 32.81], [-2.29, 1.31, 31.96], [-4.44, 4.9, 31.12], [-14.32, -1.04, 30.28], [-1.44, 2.66, 29.2], [-5.7, 3.74, 28.78], [-3.06, 3.7, 27.82], [-13.94, -2.33, 25.7], [-2.61, -0.76, 26.5], [-4.07, 0.82, 37.46], [-3.72, -1.44, 37.64], [-6.1, 2.37, 36.47], [-3.56, 2.33, 35.21], [-3.05, 0.06, 34.72], [-7.39, 1.43, 33.67], [-4.66, 1.22, 32.81], [-4.29, -1.01, 31.96], [-6.5, 2.47, 31.13], [-3.78, 2.38, 30.31], [-3.23, 0.27, 29.44], [-7.59, 1.28, 28.48], [-4.92, 1.25, 27.9], [-3.2, 1.73, 26.28], [-5.22, -0.22, 25.69], [-6.08, -1.5, 37.46], [-8.23, 2.04, 37.64], [-8.1, 0.06, 36.47], [-5.56, 0.01, 35.21], [-7.56, 3.53, 34.72], [-9.39, -0.89, 33.67], [-6.67, -1.1, 32.81], [-8.8, 2.47, 31.96], [-8.45, 0.23, 31.1], [-5.8, -0.05, 30.2], [-5.5, -2.21, 29.16], [-9.68, -0.88, 28.57], [-7.1, -1.25, 27.39], [-6.57, 3.27, 25.81], [-9.5, -0.86, 25.85], [-10.58, 1.98, 37.46], [-10.23, -0.28, 37.64], [-10.1, -2.26, 36.47], [-7.57, -2.31, 35.21], [-9.56, 1.21, 34.72], [-11.4, -3.21, 33.67], [-8.67, -3.42, 32.81], [-10.81, 0.15, 31.96], [-10.39, -2.03, 31.2], [-7.79, -2.27, 30.11], [-9.89, 1.33, 29.36], [-11.47, -3.15, 28.94], [-9.05, -3.27, 27.39], [-8.58, 1.6, 26.32], [-11.96, -3.33, 26.37]], "largest_force_eV_per_A": 0.07}, "notes_on_the_results": {"warnings": ["The joined cell has rearranged, moving an atom of Ag in Ag₂F by 3.1 Å, and another search could end elsewhere.", "The crystals have begun to react or mix, and the values include that. These atoms have lost at least half of their shortest bonds to their own crystal, and are bonded to the other: 2 Ag of Ag₂F (from F to O) and 2 F of Ag₂F (from Ag to Zr)."]}, "run_times": ["structure search with the learned potential PET-MAD and D3 (219 atoms): 1,165 s on 16 vCPUs (AMD EPYC).", "r²SCAN+rVV10 potentials and edges of a bulk crystal in our DFT code (12 atoms): 9 s on 16 vCPUs (Intel Xeon).", "HSE06 band edges of a bulk crystal in our DFT code (12 atoms): 13 s on 16 vCPUs (AMD EPYC).", "r²SCAN+rVV10 relaxation of a slab in our DFT code, 7 runs (75 to 219 atoms): 96 to 3,284 s each on 16 vCPUs (AMD EPYC, Intel Xeon).", "r²SCAN+rVV10 single point of a slab in our DFT code, 3 runs (219 atoms): 313 to 402 s each on 60 vCPUs (Intel Xeon).", "r²SCAN+rVV10 single point of a slab in our DFT code, 4 runs (75 to 144 atoms): 80 to 155 s each on 16 vCPUs (AMD EPYC, Intel Xeon)."]}